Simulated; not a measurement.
{"property": "binding of a point defect to a dislocation", "host": "Mo", "host_structure": "bcc", "dislocation": "⟨100⟩ edge dislocation", "burgers_vector": "⟨100⟩, 3.13 Å long", "line": "⟨011⟩", "glide_plane": "{011}", "defect": "Mo vacancy", "series": ["Substitutes for Mo, and its vacancy, at the ⟨100⟩ edge dislocation in Mo, by defect", "Mo vacancy at the dislocations of Mo, by dislocation", "A vacancy at the ⟨100⟩ edge dislocation in bcc elements, by host"], "definition": "The defect's energy in the perfect crystal less that at its best place found at the core, each over the same cell without it, so that a positive value means attraction. The defect is defined by the atoms added and removed, and may take any shape.", "cell": "A periodic cell of 588 atoms, 8.9 Å long along the line, has two straight dislocations of opposite sign. Each lies 20 Å from the nearest other, and the cell was strained to cancel its mean normal stresses across the line, which leaves shear stresses of up to 0.5 GPa. One dislocation takes the defect.", "method": "Plane-wave PAW DFT in our DFT code, at 0 K, with no vibrations or spin–orbit coupling. Every run has a cutoff of 330 eV (the middle of its fade, and below the program's default for many elements) and Gaussian smearing of 0.25 eV. PBEsol relaxed the structures, at its own lattice. The values in r²SCAN and RPBE are single points on those, scaled to each one's own volume. Each supercell's energy follows our DFT code's search for lower electronic states, magnetic ones included. The reference is a perfect supercell of 252 atoms with the same length along the line. Forces are under 0.02 eV/Å, with the atoms over 11 Å across the line from the defect held, on a 1×1×2 k-mesh that is shifted by a quarter step. Half-shifted meshes of 2×2×7 and 3×3×7 in the two cells, run from the same moments with no new search, change PBEsol's binding by +0.06 eV, which is added to each method's value. They also decide between places within 0.08 eV.", "search": "At the core the learned potential PET-MAD made 47 relaxations, from unlike sites and from random leaps. DFT relaxed 4 structures: the lowest of those and some sites picked for their strain or bonding. The perfect crystal was searched likewise, with 1 in DFT.", "known_errors": "This kind of calculation narrowly missed its check against measurements. r²SCAN gave 9 of 13 bindings within a factor of 1.5 (median error 18%), while H in Al, N in Fe, O in Ta and Ag in Al were 36 to 70% too weak. Differences between like cases had 13 of 16 signs right, but a median error of 53%, where 50% was allowed. That covers only the hosts Al, Fe, Ni, Cu, Ag, Ta and W. In a test with embedded-atom potentials, this cell bound a vacancy 3% more strongly in W and 0% more strongly in Fe than a cell over twice as wide. In 5 DFT repeats, a line at least half as long again changed the binding by 0.015 eV (3%) on average. In 11 random cases, a search twice as wide and from another seed changed none by over 0.03 eV (3%). On nine bindings in Al, Cu, Mo and W, eight of them in smaller cells, r²SCAN in VASP differed by 0.012 eV (2%) on average, and by at most 0.035 eV (9%). On 27 in Al, Nb and Ta it differed by 0.029 eV (4%) on average, and most for Fe, whose moments differed too: by 0.12 eV (14%) in Ta, and by 0.23 eV in Nb, where our DFT code found no binding. In 58 tests of r²SCAN, PBEsol and RPBE on small cells, these settings gave forces within 0.5% of those at 600 eV with the default cores.", "binding_energy_eV": {"PBEsol": 2.52, "r²SCAN": 2.52, "RPBE": 2.3}, "agreement": "All find attraction. They span 0.22 eV, or 9% of their mean size.", "by_place": {"about": "PBEsol's binding at each unlike place that it relaxed, on the relaxations' mesh, plus the finer meshes' change of the best place's binding. So the other rows can be 0.1 eV off. A vacancy that hopped has no volume here.", "columns": ["x from the core's middle (Å)", "y", "the clean site's volume (% over the crystal's)", "nearest atoms", "binding (eV)"], "rows": [[0.8, -1.4, null, "9 Mo at 2.13–2.72 Å from the defect's middle", 2.52], [0.8, -1.4, null, "9 Mo at 2.13–2.73 Å from the defect's middle", 2.52], [0.8, -1.4, -6.2, "9 Mo at 2.13–2.73 Å from the defect's middle", 2.52], [3.9, -14.6, -0.3, "14 Mo at 2.66–3.11 Å from the defect's middle", 0.03, "between the dislocations"]]}, "structures_in_PBEsol": {"about": "Of the main states. Atoms are given in Å from the middle of the defect, with z along the line, and at the core y normal to {011}. The crystal's nearest neighbours are 2.71 Å apart.", "clean_core": {"atoms_unlike_the_crystal's_by_common_neighbour_analysis_in_4.43_ang_of_line": {"other": 12}}, "at_the_core": {"ang_from_the_core's_middle": 1.6, "side": "the extra half-plane's (compressed)", "nearest_atoms": "9 Mo at 2.13–2.72 Å from the defect's middle", "moment_added_to_the_cell_muB": 0.0, "atoms": ["Mo 0.29 2.11 0.00", "Mo -1.39 -1.95 0.00", "Mo -1.22 0.30 2.10", "Mo -1.22 0.30 -2.11", "Mo 1.33 0.15 -2.15", "Mo 1.50 -2.04 0.00", "Mo 1.33 0.15 2.15", "Mo -2.58 0.45 0.00", "Mo 2.71 0.29 0.00", "Mo 0.05 -2.13 -2.20", "Mo 0.05 -2.13 2.20", "Mo 2.28 2.49 -2.20", "Mo 2.28 2.49 2.21"]}, "in_the_perfect_crystal": {"nearest_atoms": "14 Mo at 2.69–3.10 Å from the defect's middle", "moment_added_to_the_cell_muB": 0.0, "atoms": ["Mo 1.55 2.19 0.00", "Mo -1.55 -2.19 0.00", "Mo 1.55 -2.19 0.00", "Mo -1.55 2.19 0.00", "Mo 1.55 0.00 -2.20", "Mo -1.55 0.00 2.20", "Mo -1.55 0.00 -2.20", "Mo 1.55 0.00 2.20", "Mo 0.00 -2.19 -2.19", "Mo 0.00 2.19 2.19", "Mo 3.09 0.00 0.00", "Mo 0.00 2.19 -2.19", "Mo -3.10 0.00 0.00", "Mo 0.00 -2.19 2.19"]}}, "run_times": ["PBEsol relaxation of the host alone in the dipole's cell, with a search for lower electronic states, in our DFT code (588 atoms): 166 s on one H200.", "a search of a defect's sites and shapes, with the learned potential PET-MAD, 2 runs (252 to 588 atoms): 98 to 174 s each on 16 vCPUs (Intel Xeon).", "PBEsol relaxation of the defect in the dipole's cell, with a search for lower electronic states, in our DFT code, 4 runs (587 atoms): 160 to 175 s each on one H100.", "PBEsol single point of the host alone in the dipole's cell, on a finer mesh, in our DFT code (588 atoms): 70 s on one H200.", "PBEsol single point of the defect in the dipole's cell, on a finer mesh, in our DFT code, 3 runs (587 atoms): 75 to 79 s each on one H100.", "r²SCAN single point of the defect in the dipole's cell, with a search for lower electronic states, in our DFT code (587 atoms): 255 s on one H100.", "r²SCAN single point of the host alone in the dipole's cell, with a search for lower electronic states, in our DFT code (588 atoms): 254 s on one H200.", "RPBE single point of the defect in the dipole's cell, with a search for lower electronic states, in our DFT code (587 atoms): 152 s on one H100.", "RPBE single point of the host alone in the dipole's cell, with a search for lower electronic states, in our DFT code (588 atoms): 136 s on one H200.", "PBEsol relaxation of the host alone in the perfect supercell, with a search for lower electronic states, in our DFT code (252 atoms): 1,207 s on 16 vCPUs (AMD EPYC).", "PBEsol relaxation of the defect in the perfect supercell, with a search for lower electronic states, in our DFT code (251 atoms): 35 s on one H100.", "PBEsol single point of the host alone in the perfect supercell, on a finer mesh, in our DFT code (252 atoms): 23 s on one H200.", "PBEsol single point of the defect in the perfect supercell, on a finer mesh, in our DFT code (251 atoms): 29 s on one H100.", "r²SCAN single point of the defect in the perfect supercell, with a search for lower electronic states, in our DFT code (251 atoms): 54 s on one H100.", "r²SCAN single point of the host alone in the perfect supercell, with a search for lower electronic states, in our DFT code (252 atoms): 2,073 s on 16 vCPUs (AMD EPYC).", "RPBE single point of the defect in the perfect supercell, with a search for lower electronic states, in our DFT code (251 atoms): 31 s on one H100.", "RPBE single point of the host alone in the perfect supercell, with a search for lower electronic states, in our DFT code (252 atoms): 1,298 s on 16 vCPUs (AMD EPYC)."]}